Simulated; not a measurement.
{"series": "Adsorption of the compounds SiX4 on TiN(111), with a full layer of NH in the places of the next N, beyond DFT", "what_changes": "the ligands", "about": "These values are gathered from the members' own records, and the series may have further members that aren't given here. A pair of members is compared in the methods that have both. The methods disagree on it if two put it in opposite orders, each by more than any stated margin, and it's otherwise too close to tell if one is within that margin. Signs are counted likewise. A percentage is null where the mean size is within the margin. Agreement between methods doesn't show that they're right.", "quantities": [{"quantity": "adsorption energy, in eV", "methods_and_checks": ["Plane-wave PAW DFT, with one adsorbate in a periodic slab's cell. A learned potential proposed the poses, r²SCAN+rVV10 relaxed the best, and the other functionals took its lowest structure, which they relaxed again on metals and left as it was elsewhere, so another form may be lower in them. Each value is for the lowest structure found in which the adsorbate stays whole, counted from the clean slab and the free adsorbate, and is negative for binding. A member that reacted in every start, or in effect in its lowest structure, is missing. Reactions weren't searched for and no barrier was calculated, so a member with no remark on a lower product may be only metastable too. Members can also differ in their cell, as each one's coverage shows, and unlike surfaces in their slab's thickness and in how fully they're ended. The methods beyond DFT are single points on r²SCAN+rVV10's structures. The RPA takes the whole slab and PBEsol's orbitals, and rSE adds renormalised single excitations. A CCSD(T)-corrected value is RPA+rSE's on the slab, or failing that r²SCAN+rVV10's, plus CCSD(T)'s difference from it on a capped cluster."], "members": [{"member": "SiH4", "note": "1.1 per nm²; no bond to the surface; in r²SCAN+rVV10 its class is unchecked against measurements; in RPA its class is unchecked against measurements", "RPA": -0.16, "r²SCAN+rVV10": -0.21, "rev-vdW-DF2": -0.2, "vdW-DF2": -0.21}, {"member": "SiCl4", "note": "1.1 per nm²; no bond to the surface; in r²SCAN+rVV10 its class is unchecked against measurements; in RPA its class is unchecked against measurements", "RPA": -0.32, "r²SCAN+rVV10": -0.4, "rev-vdW-DF2": -0.35, "vdW-DF2": -0.4}], "agreement": {"margin": 0.05, "all methods": {"on_each_member's_sign": {"agree": 2, "disagree": 0}, "on_each_pair's_order": {"agree": 1, "disagree": 0}}, "r²SCAN+rVV10 against RPA": {"on_each_member's_sign": {"agree": 2, "disagree": 0}, "on_each_pair's_order": {"agree": 1, "disagree": 0}, "mean_difference": -0.065, "mean_absolute_difference_as_percent_of_the_mean_size": 27.1, "mean_absolute_difference_in_changes_between_members_as_percent_of_their_mean_size": 18.8}, "rev-vdW-DF2 against RPA": {"on_each_member's_sign": {"agree": 2, "disagree": 0}, "on_each_pair's_order": {"agree": 1, "disagree": 0}, "mean_difference": -0.035, "mean_absolute_difference_as_percent_of_the_mean_size": 14.6, "mean_absolute_difference_in_changes_between_members_as_percent_of_their_mean_size": 6.3}, "vdW-DF2 against RPA": {"on_each_member's_sign": {"agree": 2, "disagree": 0}, "on_each_pair's_order": {"agree": 1, "disagree": 0}, "mean_difference": -0.065, "mean_absolute_difference_as_percent_of_the_mean_size": 27.1, "mean_absolute_difference_in_changes_between_members_as_percent_of_their_mean_size": 18.8}}}]}